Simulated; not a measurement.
{"formula": "Y2TiMoO8", "space_group": "I-4", "property": "effective masses", "method": {"name": "r²SCAN without spin–orbit coupling or phonons, as the bare bands' conductivity masses, averaged over each edge's carriers at 300 K", "program": "The DFT code and BoltzTraP2 26.3.1"}, "notes": ["A carrier's mass is the harmonic mean over directions.", "The distance to the next band is the least at one k-point, among the states within 0.1 eV of the edge.", "Values are capped at 50 mₑ. A heavier mass is only rough, and the interpolation's noise can make it far too light.", "Coordinates of k are in the reciprocal axes of the conventional cell.", "The remaining notes are on the crystal's structure and ground state.", "The gap in r²SCAN is typically 20 to 30% too narrow, by our tests."], "caution": "Some of these results are doubtful; see the notes after them.", "values": {"electron_mass_mₑ": 3.6, "electron_masses_by_direction_mₑ": {"in the ab plane": 2.5, "along c": "over 50"}, "electron_density_of_states_mass_mₑ": 6.7, "effective_density_of_conduction_states_at_300_K_per_cm3": 4.4e+20, "conduction_bottom_at": "zone-boundary point k = (0.5, 0.5, 0)", "distance_to_the_next_conduction_band_eV": 0.2, "hole_mass_mₑ": 4.1, "hole_masses_by_direction_mₑ": {"in the ab plane": 3.5, "along c": 6.2}, "hole_density_of_states_mass_mₑ": 7.4, "effective_density_of_valence_states_at_300_K_per_cm3": 5.1e+20, "valence_top_at": "zone-boundary point k = (0, 0, 1)", "distance_to_the_next_valence_band_eV": 0.0}, "structure": {"cell": {"a": 5.138, "c": 11.02}, "sites": [["Y", "2a", 0, 0, 0], ["Y", "2c", 0, 0.5, 0.25], ["Ti", "2b", 0, 0, 0.5], ["Mo", "2d", 0, 0.5, 0.75], ["O", "8g", 0.1613, 0.2517, 0.834], ["O", "8g", 0.1695, 0.7467, 0.4114]], "relaxed_in": "r²SCAN", "starting_structure": "a guess, made by putting other elements into another crystal's structure, and relaxing or resizing it with learned potentials"}, "ground_state": {"method": "r²SCAN", "program": "dft", "energy_above_hull_meV_per_atom": 0, "magnetic_order": "none"}, "notes_on_the_results": {"notes": ["Electrons, whose edge lies at the zone-boundary point k = (0.5, 0.5, 0): 2.46 mₑ in the ab plane and over 100 along c, with a harmonic mean of 3.64. Their density-of-states mass, with all bands and valleys, is 6.70 mₑ. At the edge's own wavevector, the next band lies 0.78 eV higher. Among the states within 0.1 eV of the edge, that vertical distance falls to about 0.20 eV.", "Two bands meet at the valence top."], "on_the_method": {"known_error": "We have no test on bands as narrow as its electrons' and holes', whose masses depend strongly on the functional, and whose real carriers often hop as small polarons."}}, "run_times": {"this_property": ["r²SCAN single point with band energies, 2 runs (12 atoms, 75 k-points): 17 s (bands at 67 k-points) and 21 s (bands at 108 k-points) on 4 vCPUs (AMD EPYC).", "r²SCAN single point with band energies, 3 runs (12 atoms, 75 k-points): from 16 s (bands at 302 k-points) to 19 s (bands at 320 k-points) on 16 vCPUs (AMD EPYC), summing to 53 s.", "BoltzTraP2, band interpolation and Boltzmann transport (12 atoms, 5 bands, 437 irreducible k-points): 7 s on 4 vCPUs (Intel Xeon).", "Together these used 17 vCPU-minutes."]}}